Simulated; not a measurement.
{"material": "amorphous La₆₄Si₃₆ oxynitride with 13% N", "family": "silicate, aluminate and oxynitride glasses", "design": {"Al": 0, "Mg": 0, "Sr": 0, "La": 64, "Y": 0, "Sc": 0, "Ta": 0, "Ti": 0, "nitrogen": 13}, "nominal_atomic_percent": {"La": 24.83, "Si": 13.97, "O": 53.25, "N": 7.96}, "method": "One small cell of this glass, which a learned potential quenched from the melt. r²SCAN in the DFT code relaxed the atoms without spin, in a cell whose volume the potential had set, and HSE06 was run on the result. A gap lies between a cell's highest filled and lowest empty levels at Γ, so tail and defect states count. The formation energy is from the elements' crystals and O₂ and N₂ molecules, with no correction. The quench is many orders of magnitude faster than any real melt's, and the glass has no hydrogen or pores, so a deposited film may be denser or lighter. This composition may crystallise, unmix or lose nitrogen when it is really melted.", "check_against_measurements": "None of these values has been checked against measurements.", "atoms_in_the_cell": {"La": 20, "N": 6, "O": 43, "Si": 11}, "shows_crystalline_order": false, "formation_energy_ev_per_atom": -3.214, "r2scan_gap_ev": 3.203, "hse06_gap_ev": 4.172, "relaxation": {"converged": true, "steps": 8, "energy_change_ev": -0.097, "largest_force_left_ev_per_angstrom": 0.042}, "structure_from_the_learned_potential": {"cubic_cell_side_angstrom": 10.694, "positions_angstrom": {"La": [[4.044, 5.621, 10.265], [4.703, 2.688, 7.608], [0.646, 3.715, 7.728], [1.566, 0.7, 2.069], [2.566, 8.58, 4.881], [0.08, 7.205, 7.826], [0.011, 3.927, 0.635], [5.672, 10.335, 0.226], [8.053, 1.82, 5.955], [2.512, 9.777, 8.582], [8.42, 0.734, 2.297], [3.078, 4.574, 4.489], [8.006, 4.941, 8.359], [5.028, 0.65, 4.039], [6.187, 8.896, 6.666], [9.494, 6.222, 4.485], [6.705, 4.007, 2.996], [9.838, 0.61, 8.992], [9.954, 8.231, 0.512], [6.275, 7.81, 3.005]], "N": [[0.815, 2.11, 9.811], [2.906, 2.268, 0.9], [4.131, 2.747, 3.348], [5.735, 2.006, 1.06], [4.287, 5.355, 7.081], [3.637, 8.312, 7.051]], "O": [[8.151, 3.305, 0.857], [4.97, 8.944, 4.654], [4.504, 7.757, 1.188], [2.961, 3.671, 9.159], [1.157, 0.553, 7.155], [6.37, 6.241, 9.833], [3.054, 9.553, 2.676], [0.303, 9.146, 9.225], [8.663, 10.14, 6.811], [7.759, 6.055, 3.049], [10.523, 2.305, 2.665], [3.497, 1.177, 9.095], [7.488, 8.296, 0.632], [0.733, 4.452, 3.983], [10.523, 8.471, 5.606], [4.77, 4.452, 1.405], [6.504, 3.953, 6.437], [1.924, 6.354, 6.232], [6.482, 3.199, 9.325], [2.407, 6.675, 8.771], [6.8, 6.535, 6.709], [2.386, 6.685, 3.386], [3.224, 9.815, 0.146], [1.801, 7.832, 1.101], [9.762, 5.459, 6.728], [10.327, 5.072, 9.402], [8.028, 8.442, 4.848], [2.19, 0.419, 4.643], [5.369, 5.545, 4.572], [8.614, 7.401, 9.155], [9.363, 0.006, 4.345], [7.066, 1.829, 3.866], [10.591, 6.551, 2.19], [9.265, 2.635, 7.836], [5.787, 0.876, 6.361], [2.584, 2.63, 6.221], [10.276, 10.344, 1.21], [6.402, 10.119, 2.384], [8.962, 3.683, 4.371], [7.706, 0.983, 10.363], [1.944, 5.227, 1.13], [6.275, 8.853, 9.095], [0.225, 2.216, 5.339]], "Si": [[5.74, 5.424, 6.178], [10.461, 3.171, 4.058], [3.182, 6.671, 7.292], [4.319, 2.859, 1.647], [3.197, 8.687, 1.312], [1.594, 1.361, 5.819], [1.522, 6.469, 2.046], [6.994, 2.474, 0.004], [7.136, 7.668, 9.842], [2.53, 2.262, 9.945], [9.209, 9.464, 5.392]]}}, "structure_relaxed_by_dft": {"cubic_cell_side_angstrom": 10.694, "positions_angstrom": {"La": [[4.046, 5.643, 10.282], [4.693, 2.711, 7.611], [0.627, 3.689, 7.757], [1.563, 0.686, 2.025], [2.57, 8.593, 4.898], [0.067, 7.208, 7.806], [0.021, 3.948, 0.684], [5.671, 10.334, 0.222], [8.038, 1.769, 5.952], [2.508, 9.793, 8.607], [8.406, 0.735, 2.304], [3.095, 4.583, 4.5], [7.987, 4.927, 8.392], [5.011, 0.648, 4.021], [6.15, 8.911, 6.668], [9.514, 6.2, 4.479], [6.724, 4.008, 3.019], [9.808, 0.593, 9.035], [9.953, 8.208, 0.491], [6.279, 7.799, 3.02]], "N": [[0.834, 2.082, 9.83], [2.89, 2.315, 0.918], [4.157, 2.787, 3.36], [5.739, 2.005, 1.091], [4.282, 5.368, 7.062], [3.633, 8.339, 7.052]], "O": [[8.173, 3.284, 0.831], [4.971, 8.922, 4.646], [4.496, 7.79, 1.154], [2.951, 3.681, 9.171], [1.176, 0.526, 7.129], [6.372, 6.26, 9.833], [3.093, 9.58, 2.682], [0.303, 9.149, 9.221], [8.626, 10.102, 6.803], [7.802, 6.05, 3.032], [10.536, 2.266, 2.678], [3.533, 1.2, 9.115], [7.516, 8.314, 0.612], [0.737, 4.42, 3.957], [10.503, 8.459, 5.606], [4.8, 4.454, 1.376], [6.507, 3.953, 6.433], [1.929, 6.404, 6.207], [6.468, 3.193, 9.335], [2.4, 6.686, 8.751], [6.803, 6.533, 6.716], [2.405, 6.702, 3.376], [3.189, 9.864, 0.178], [1.793, 7.881, 1.113], [9.758, 5.442, 6.755], [10.315, 5.048, 9.443], [8.025, 8.406, 4.798], [2.169, 0.429, 4.615], [5.399, 5.561, 4.564], [8.614, 7.397, 9.135], [9.328, 10.685, 4.365], [7.049, 1.815, 3.88], [10.612, 6.549, 2.181], [9.26, 2.592, 7.862], [5.78, 0.834, 6.371], [2.589, 2.614, 6.204], [10.241, 10.333, 1.174], [6.412, 10.105, 2.392], [8.969, 3.663, 4.348], [7.696, 0.98, 10.355], [1.972, 5.274, 1.106], [6.273, 8.859, 9.097], [0.209, 2.2, 5.351]], "Si": [[5.751, 5.429, 6.173], [10.469, 3.14, 4.057], [3.176, 6.689, 7.279], [4.327, 2.873, 1.662], [3.196, 8.716, 1.319], [1.593, 1.356, 5.806], [1.539, 6.502, 2.037], [6.983, 2.467, 0.016], [7.144, 7.681, 9.831], [2.544, 2.275, 9.957], [9.178, 9.431, 5.387]]}}, "run_times": ["a learned potential's quench at 7 K/ps in LAMMPS, 4 melts to a run, 4 runs (402 atoms): 2,241 to 2,268 s each on 4 vCPUs (Intel Xeon).", "a learned potential's quench of 6 small cells in LAMMPS (80 atoms): 221 s on 4 vCPUs (AMD EPYC).", "r²SCAN relaxation, 6 runs (80 to 82 atoms): 41 to 61 s each on 16 vCPUs (AMD EPYC).", "r²SCAN single point, 6 runs (80 to 82 atoms): 7 to 18 s each on 16 vCPUs (AMD EPYC, Intel Xeon).", "HSE06 single point, 6 runs (80 to 82 atoms): 15 to 43 s each on 16 vCPUs (AMD EPYC, Intel Xeon)."]}